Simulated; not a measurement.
{"formula": "Ra2La4CuPtO10", "space_group": "Cmmm", "property": "magnetic ground state among collinear orders", "method": {"name": "r²SCAN", "program": "dft", "known_error": "On insulators without a U in our tests, it told rightly whether a magnet has a net moment or is an antiferromagnet in 124 of 135, missed measured ordered moments by 0.4 μB on average, and gave an order to 9 of 22 that really have none."}, "notes": ["The moments are spins alone, and a site's is that within a sphere whose radius is about 0.4 of its atom's shortest bond.", "A label such as O2 counts that element's sites, in the structure's order.", "The values with spin–orbit coupling rest on a further run, with no atom moved and the spins started along c. All the others leave it out.", "Nearly all the compounds of Ra from which the hull is built are copies of like elements' compounds, so a missing competing phase is likelier than usual.", "With spin–orbit coupling a gap in r²SCAN is usually too narrow, so it needn't be nearer the real one than the gap without."], "caution": "Some of these results are doubtful; see the notes after them.", "values": {"magnetic_order": "ferromagnetic", "kind_of_order_is_decided_in_this_method": false, "net_moment_μB_per_formula_unit": 1.0, "magnetisation_T": 0.041, "site_moments_μB": {"Cu": 0.61, "O2": 0.1}, "with_spin_orbit": {"sizes_of_spin_moments_μB": {"Cu": 0.6}, "net_spin_moment_μB_per_formula_unit": 1.0}, "without_it_on_the_same_k_points": {"sizes_of_spin_moments_μB": {"Cu": 0.61}, "net_spin_moment_μB_per_formula_unit": 1.0}, "list_of_orders": [{"order": "spins opposed in none of the Cu–Cu pairs at 5.94 Å and half at 6.92 Å", "energy_meV_per_magnetic_atom": -0.1}, {"order": "spins opposed in none of the Cu–Cu pairs at 5.94 Å and all at 6.92 Å", "energy_meV_per_magnetic_atom": 0.0}, {"order": "parallel spins", "energy_meV_per_magnetic_atom": 0}, {"order": "spins opposed in all of the Cu–Cu pairs at 5.94 Å and all at 6.92 Å", "energy_meV_per_magnetic_atom": 0.1}]}, "structure": {"cell": {"a": 9.745, "b": 9.825, "c": 5.942}, "sites": [["Ra", "4e", 0.25, 0.25, 0], ["La", "4h", 0.1731, 0, 0.5], ["La", "4j", 0, 0.3223, 0.5], ["Cu", "2a", 0, 0, 0], ["Pt", "2b", 0.5, 0, 0], ["O", "4f", 0.25, 0.25, 0.5], ["O", "8n", 0, 0.1356, 0.2412], ["O", "8o", 0.3585, 0, 0.2471]], "relaxed_in": "r²SCAN", "starting_structure": "a guess, made by putting other elements into another crystal's structure, with its cell estimated from like compounds, by learned potentials and a fit to DFT's volumes"}, "ground_state": {"method": "r²SCAN", "program": "dft", "energy_above_hull_meV_per_atom": 0}, "notes_on_the_results": {"notes": ["By their coarse meshes of k-points, the list's energies can be several meV off.", "The lowest orders that were compared lie within 1 meV per magnetic atom of each other, so in this method the crystal would order only below about 10 K, if at all, unless other pairs of spins couple more strongly.", "The magnetic order is undecided, since the lowest states are too close to rank with confidence. One of them has opposed spins and no net moment, and the values are for another.", "This is the lowest state found from seven collinear starts. The list's distances and energies, per Cu, are from rougher runs with fewer k-points, on the structure relaxed from parallel spins. With the full k-points, and relaxed only where that promised a gain, the best other state lies within 0.1 meV per Cu of it. The list leaves out further states, from +0.2 up.", "Without a U, the gap in r²SCAN of a compound with moments on an open d shell can be several times too narrow."]}}